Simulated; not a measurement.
{"material": "I4₁/a BaWO₄(101) on P4₂/mnm SnO₂(101)", "family": "junctions of semiconductors and insulators", "design": {"substrate": "SnO2", "film": "BaWO4", "fit": 1}, "method": "One abrupt interface between two stoichiometric slabs in vacuum, at 0 K, with the film strained to the substrate. Indices are on the axes of each space group's standard setting. Each crystal was relaxed beforehand in r²SCAN+rVV10 in VASP. The learned potential PET-MAD ranked its faces and endings, and with D3 chose the arrangement, and but for magnetic metals and some other magnets set the film's thinning and inner displacements and each slab's far face, which DFT holds as they are. r²SCAN+rVV10 in our DFT code (PAW, 480 eV, dipole correction) relaxed up to 6 Å on each side of the interface, and the same atoms of each slab alone, for up to three pairs of endings. The values are those of the pair with the highest work of separation less the cost of its two cuts, which is the potential's less what the bare slabs gain in DFT. Band edges are those of the unstrained bulk crystals in HSE06, plus any spin–orbit shift from r²SCAN in VASP, lined up by the atoms' potentials in each slab's middle, and followed to the interface along any field there.", "check_against_measurements": {"summary": "The valence offsets were compared with published measurements on 103 pairs, whatever face was measured, and the conduction offsets on 40, many of them derived from measured gaps. They were 0.91 and 0.93 eV off (root mean square). Half of the valence offsets were within 0.38 eV, but 19 missed by over 1 eV, and the worst by 3.9 eV. Sorted afterwards, those with a face that is said to be made neutral by a partly filled plane, or with a warning of a field, did no better than predicting no change, and those with a gap of over 6 eV were about 1.2 eV off. The work and the dipole are unchecked. About a fifth of the library was added after this comparison: most of its magnets, ordered alloys and semimetals, every crystal of over 24 atoms, and those with Pr, Nd or a noble gas.", "properties": {"valence offset": {"bar": "missed, with a mean error in a change of 0.92 eV, against a bar of 0.35 and 1.76 for predicting no change", "least_change_taken_as_resolved": "0.95 eV"}, "conduction offset": {"bar": "missed, with a mean error in a change of 0.70 eV, against a bar of 0.35 and 1.42 for predicting no change", "least_change_taken_as_resolved": "0.95 eV"}}}, "known_limit": "Our DFT code often warns that a k-mesh, which is shifted off Γ, lacks the crystal's symmetry. For 107 bulk crystals with that warning, the HSE06 gaps were within 0.1 eV of VASP's. Its effect on the slabs is untested.", "warnings": ["Nothing tests how far the two crystals would react in time, or whether this interface could be grown. Other faces, endings or oxygen contents can give very different values."], "caution": "Some of these results are doubtful; see the notes after them.", "substrate": {"formula": "SnO2", "space_group": "P4_2/mnm", "lattice_lengths_A": [4.752, 4.752, 3.205], "face": "(101)", "cells_in_the_ending": 1, "outer_planes_before_relaxing": "O₂, Sn₂ at 0.8 Å, O₂ at 1.6 Å, O₂ at 2.7 Å", "on_the_relaxed_bare_face": "each element's outermost atom lies at a depth of 0.0 Å for O and 0.9 Å for Sn", "hse06_gap_eV": 2.85, "r2scan_rvv10_gap_without_spin_orbit_coupling_eV": 1.75, "spin_orbit_coupling_included": true, "bare_ionisation_energy_eV": 8.7, "bare_electron_affinity_eV": 5.85}, "film": {"formula": "BaWO4", "space_group": "I4_1/a", "lattice_lengths_A": [5.609, 5.609, 12.56], "face": "(101)", "cells_in_the_ending": 1, "outer_planes_before_relaxing": "BaO, O at 0.5 Å, O at 1.0 Å, WO at 1.4 Å", "on_the_relaxed_bare_face": "each element's outermost atom lies at a depth of 0.0 Å for O, 0.1 Å for Ba and 1.0 Å for W", "note": "The lattice lengths are the unstrained crystal's, and the bare levels the strained film's.", "hse06_gap_eV": 6.22, "r2scan_rvv10_gap_without_spin_orbit_coupling_eV": 5.19, "spin_orbit_coupling_included": true, "bare_ionisation_energy_eV": 6.87, "bare_electron_affinity_eV": 0.65}, "fit": "2 cells of BaWO₄(101) on 3 of SnO₂(101), with [010] along [10-1], in 81.7 Å² and 222 atoms; the film is strained by +3.6% and +2.2% in the plane and −2.4% along its normal", "values": {"valence_offset_eV": -0.33, "conduction_offset_eV": 3.03, "work_of_separation_J_per_m2": 1.02, "shortest_distance_across_A": 2.08, "interface_dipole_eV": -2.17, "alignment": "straddling (type I), with the lower conduction edge in SnO₂ and the higher valence edge in SnO₂"}, "standard_errors": {}, "definitions": {"valence_offset_eV": "The film's valence edge less the substrate's.", "conduction_offset_eV": "The film's conduction edge less the substrate's.", "work_of_separation_J_per_m2": "The energy to part the interface into two relaxed slabs, with the film still strained.", "shortest_distance_across_A": "The shortest distance between an atom of the substrate and one of the film.", "interface_dipole_eV": "How far joining raises the film's levels against the substrate's, from where a common vacuum level puts them."}, "search": ["the learned potential PET-MAD, with D3's dispersion, relaxed 32 placings, and has a work of separation of 1.00 J/m² for this one", "SnO₂ ends, before relaxing and in one cell of its face, in O₂, Sn₂ at 0.8 Å, O₂ at 1.6 Å, O₂ at 2.7 Å", "BaWO₄ ends, before relaxing and in one cell of its face, in BaO, O at 0.5 Å, O at 1.0 Å, WO at 1.4 Å"], "other_endings": [], "bonding": "shortest distance across 2.08 Å (O–Sn, the film's atom first); contacts within 1.17 times their covalent radii and 0.7 Å of both atoms' shortest: O–Sn 3.7 per nm² at 2.08–2.12 Å, W–O 2.4 per nm² at 2.19–2.35 Å, Ba–O 4.9 per nm² at 2.63–2.69 Å", "structure": {"cell_A": [[0.0, 5.732, 0.0], [-14.256, 0.0, 0.0], [0.0, 0.0, 51.2]], "symbols": "O O Sn Sn O O O O Sn Sn O O O O Sn Sn O O O O Sn Sn O O O O Sn Sn O O O O Sn Sn O O O O Sn Sn O O O O Sn Sn O O O O Sn Sn O O O O Sn Sn O O O O Sn Sn O O O O Sn Sn O O O O Sn Sn O O O O Sn Sn O O O O Sn Sn O O O O Sn Sn O O O O Sn Sn O O O O Sn Sn O O O O Sn Sn O O O O Sn Sn O O O O Sn Sn O O Ba O O O W O O W O O O Ba Ba O O O W O O W O O O Ba Ba O O O W O O W O O O Ba Ba O O O W O O W O O O Ba Ba O O O W O O W O O O Ba Ba O O O W O O W O O O Ba Ba O O O W O O W O O O Ba Ba O O O W O O W O O O Ba", "substrate_atoms": 126, "positions_from_the_learned_potential_A": [[-8.01, 3.85, 6.68], [-8.63, 0.99, 6.68], [-9.32, 5.09, 7.56], [-7.31, 2.23, 7.56], [-6.22, 0.51, 8.26], [-5.66, 3.38, 8.26], [-8.05, 2.03, 9.44], [-8.58, 4.89, 9.44], [-9.54, 3.22, 10.17], [-7.1, 0.36, 10.16], [-6.2, 4.43, 10.98], [-5.68, 1.57, 10.99], [-8.05, 0.23, 12.01], [-8.58, 3.1, 12.01], [-9.5, 1.44, 12.82], [-7.13, 4.3, 12.82], [-6.2, 2.64, 13.64], [-5.68, 5.51, 13.64], [-8.05, 4.17, 14.67], [-8.58, 1.31, 14.67], [-9.5, 5.38, 15.48], [-7.13, 2.51, 15.48], [-6.2, 0.85, 16.29], [-5.68, 3.71, 16.29], [-8.05, 2.38, 17.33], [-8.58, 5.25, 17.33], [-9.5, 3.58, 18.14], [-7.13, 0.72, 18.14], [-6.2, 4.79, 18.95], [-5.68, 1.92, 18.95], [-8.06, 0.58, 19.98], [-8.57, 3.43, 19.98], [-9.49, 1.78, 20.79], [-7.17, 4.66, 20.78], [-6.17, 3.03, 21.55], [-5.74, 0.17, 21.54], [-8.07, 4.47, 22.73], [-8.57, 1.65, 22.72], [-9.6, 5.69, 23.48], [-6.95, 2.76, 23.37], [-6.17, 1.18, 24.31], [-5.8, 4.13, 24.32], [-3.26, 3.85, 6.68], [-3.88, 0.99, 6.68], [-4.57, 5.09, 7.56], [-2.56, 2.23, 7.56], [-1.47, 0.51, 8.26], [-0.91, 3.38, 8.26], [-3.3, 2.03, 9.44], [-3.83, 4.89, 9.44], [-4.78, 3.22, 10.17], [-2.34, 0.36, 10.16], [-1.45, 4.43, 10.98], [-0.93, 1.57, 10.99], [-3.3, 0.23, 12.01], [-3.83, 3.1, 12.01], [-4.75, 1.44, 12.82], [-2.38, 4.3, 12.82], [-1.45, 2.64, 13.64], [-0.92, 5.51, 13.64], [-3.3, 4.17, 14.67], [-3.83, 1.31, 14.67], [-4.75, 5.38, 15.48], [-2.38, 2.51, 15.48], [-1.45, 0.85, 16.29], [-0.92, 3.71, 16.29], [-3.3, 2.38, 17.33], [-3.83, 5.25, 17.33], [-4.75, 3.58, 18.14], [-2.38, 0.72, 18.14], [-1.45, 4.79, 18.95], [-0.92, 1.92, 18.95], [-3.29, 0.57, 19.99], [-3.83, 3.47, 19.98], [-4.7, 1.8, 20.77], [-2.36, 4.65, 20.82], [-1.53, 2.94, 21.57], [-0.92, 0.11, 21.62], [-3.33, 4.48, 22.7], [-3.87, 1.61, 22.69], [-4.89, 5.63, 23.34], [-2.3, 2.77, 23.49], [-1.36, 1.2, 24.3], [-0.84, 3.95, 24.21], [-12.76, 3.85, 6.68], [-13.38, 0.99, 6.68], [-14.07, 5.09, 7.56], [-12.06, 2.23, 7.56], [-10.97, 0.51, 8.26], [-10.42, 3.38, 8.26], [-12.8, 2.03, 9.44], [-13.34, 4.89, 9.44], [-0.03, 3.22, 10.17], [-11.85, 0.36, 10.16], [-10.96, 4.43, 10.98], [-10.43, 1.57, 10.99], [-12.8, 0.23, 12.01], [-13.33, 3.1, 12.01], [0.0, 1.44, 12.82], [-11.88, 4.3, 12.82], [-10.96, 2.64, 13.64], [-10.43, 5.51, 13.64], [-12.8, 4.17, 14.67], [-13.33, 1.31, 14.67], [0.0, 5.38, 15.48], [-11.88, 2.51, 15.48], [-10.96, 0.85, 16.29], [-10.43, 3.71, 16.29], [-12.8, 2.38, 17.33], [-13.33, 5.25, 17.33], [0.0, 3.58, 18.14], [-11.88, 0.72, 18.14], [-10.96, 4.79, 18.95], [-10.43, 1.92, 18.95], [-12.8, 0.61, 19.98], [-13.34, 3.44, 19.98], [-0.03, 1.78, 20.81], [-11.91, 4.68, 20.76], [-10.89, 3.05, 21.53], [-10.4, 0.13, 21.58], [-12.85, 4.5, 22.55], [-13.36, 1.67, 22.66], [-0.04, 5.64, 23.54], [-11.82, 2.86, 23.29], [-11.09, 1.25, 24.15], [-10.79, 4.22, 24.33], [-11.63, 5.69, 44.38], [-6.62, 1.11, 44.52], [-9.04, 5.25, 44.31], [-10.4, 2.28, 43.73], [-7.52, 5.7, 43.52], [-13.61, 1.37, 43.3], [-11.76, 4.26, 42.25], [-10.63, 2.87, 42.09], [-7.87, 0.67, 41.91], [-9.13, 3.48, 41.33], [-11.27, 1.48, 41.15], [-13.63, 5.69, 40.9], [-9.42, 5.68, 39.65], [-11.76, 4.1, 39.46], [-6.7, 5.01, 39.2], [-7.88, 2.1, 38.72], [-12.37, 2.79, 38.41], [-11.18, 1.46, 38.16], [-9.45, 4.15, 37.39], [-8.26, 2.82, 37.13], [-12.75, 3.51, 36.83], [-6.8, 3.47, 36.35], [-8.87, 1.51, 36.09], [-11.21, 5.66, 35.89], [-7.05, 5.68, 34.65], [-9.39, 4.1, 34.46], [-11.46, 2.15, 34.2], [-12.64, 4.97, 33.72], [-10.0, 2.79, 33.41], [-8.81, 1.46, 33.16], [-7.08, 4.15, 32.39], [-13.02, 5.69, 32.13], [-10.38, 3.51, 31.83], [-11.56, 0.6, 31.35], [-6.5, 1.51, 31.09], [-8.84, 5.66, 30.89], [-11.86, 2.81, 29.39], [-7.25, 4.11, 29.33], [-9.32, 2.1, 29.28], [-11.29, 4.61, 27.27], [-7.81, 2.61, 28.49], [-14.04, 3.98, 28.41], [-11.71, 1.55, 26.89], [-11.35, 0.06, 25.98], [-8.09, 2.98, 26.79], [-9.43, 0.14, 25.55], [-13.07, 5.56, 25.27], [-0.02, 2.53, 26.22], [-4.5, 2.83, 44.38], [-13.74, 3.98, 44.52], [-1.92, 2.38, 44.31], [-3.27, 5.15, 43.73], [-0.39, 2.83, 43.52], [-6.48, 4.24, 43.3], [-4.63, 1.39, 42.25], [-3.51, 0.01, 42.09], [-0.74, 3.54, 41.91], [-2.01, 0.61, 41.33], [-4.14, 4.35, 41.15], [-6.5, 2.83, 40.9], [-2.29, 2.81, 39.65], [-4.63, 1.23, 39.46], [-13.83, 2.15, 39.2], [-0.75, 4.97, 38.72], [-5.24, 5.65, 38.41], [-4.06, 4.33, 38.16], [-2.32, 1.28, 37.39], [-1.14, 5.69, 37.13], [-5.62, 0.65, 36.83], [-13.93, 0.6, 36.35], [-1.74, 4.38, 36.09], [-4.08, 2.8, 35.89], [-14.18, 2.81, 34.65], [-2.26, 1.23, 34.46], [-4.33, 5.01, 34.2], [-5.51, 2.1, 33.72], [-2.87, 5.65, 33.41], [-1.68, 4.33, 33.16], [-14.21, 1.28, 32.39], [-5.89, 2.82, 32.13], [-3.25, 0.65, 31.83], [-4.43, 3.47, 31.35], [-13.63, 4.38, 31.09], [-1.71, 2.8, 30.89], [-4.76, 5.53, 29.62], [-13.97, 1.15, 29.32], [-2.1, 5.21, 29.66], [-2.61, 2.6, 28.2], [-0.66, 5.52, 28.64], [-6.81, 1.15, 28.53], [-5.16, 3.61, 27.5], [-3.88, 2.5, 26.96], [-1.2, 0.28, 27.06], [-3.22, 2.96, 25.34], [-4.49, 0.85, 27.0], [-7.0, 5.42, 26.33]], "relaxed_positions_A": [[-8.01, 3.85, 6.68], [-8.63, 0.99, 6.68], [-9.32, 5.09, 7.56], [-7.31, 2.23, 7.56], [-6.22, 0.51, 8.26], [-5.66, 3.38, 8.26], [-8.05, 2.03, 9.44], [-8.58, 4.89, 9.44], [-9.54, 3.22, 10.17], [-7.1, 0.36, 10.16], [-6.2, 4.43, 10.98], [-5.68, 1.57, 10.99], [-8.05, 0.23, 12.01], [-8.58, 3.1, 12.01], [-9.5, 1.44, 12.82], [-7.13, 4.3, 12.82], [-6.2, 2.64, 13.64], [-5.68, 5.51, 13.64], [-8.05, 4.17, 14.67], [-8.58, 1.31, 14.67], [-9.5, 5.38, 15.48], [-7.13, 2.51, 15.48], [-6.2, 0.85, 16.29], [-5.68, 3.71, 16.29], [-8.05, 2.38, 17.33], [-8.58, 5.25, 17.33], [-9.5, 3.58, 18.14], [-7.13, 0.72, 18.14], [-6.2, 4.79, 18.95], [-5.68, 1.92, 18.95], [-8.06, 0.58, 19.98], [-8.57, 3.44, 19.98], [-9.49, 1.78, 20.8], [-7.17, 4.66, 20.79], [-6.17, 3.03, 21.56], [-5.73, 0.16, 21.54], [-8.08, 4.48, 22.74], [-8.56, 1.65, 22.72], [-9.6, 5.7, 23.48], [-6.96, 2.78, 23.38], [-6.16, 1.19, 24.29], [-5.77, 4.13, 24.31], [-3.26, 3.85, 6.68], [-3.88, 0.99, 6.68], [-4.57, 5.09, 7.56], [-2.56, 2.23, 7.56], [-1.47, 0.51, 8.26], [-0.91, 3.38, 8.26], [-3.3, 2.03, 9.44], [-3.83, 4.89, 9.44], [-4.78, 3.22, 10.17], [-2.34, 0.36, 10.16], [-1.45, 4.43, 10.98], [-0.93, 1.57, 10.99], [-3.3, 0.23, 12.01], [-3.83, 3.1, 12.01], [-4.75, 1.44, 12.82], [-2.38, 4.3, 12.82], [-1.45, 2.64, 13.64], [-0.92, 5.51, 13.64], [-3.3, 4.17, 14.67], [-3.83, 1.31, 14.67], [-4.75, 5.38, 15.48], [-2.38, 2.51, 15.48], [-1.45, 0.85, 16.29], [-0.92, 3.71, 16.29], [-3.3, 2.38, 17.33], [-3.83, 5.25, 17.33], [-4.75, 3.58, 18.14], [-2.38, 0.72, 18.14], [-1.45, 4.79, 18.95], [-0.92, 1.92, 18.95], [-3.3, 0.57, 19.99], [-3.83, 3.47, 19.98], [-4.7, 1.8, 20.78], [-2.36, 4.66, 20.82], [-1.53, 2.94, 21.56], [-0.91, 0.11, 21.61], [-3.32, 4.49, 22.7], [-3.86, 1.62, 22.68], [-4.87, 5.65, 23.34], [-2.29, 2.77, 23.48], [-1.39, 1.17, 24.27], [-0.81, 3.93, 24.2], [-12.76, 3.85, 6.68], [-13.38, 0.99, 6.68], [-14.07, 5.09, 7.56], [-12.06, 2.23, 7.56], [-10.97, 0.51, 8.26], [-10.42, 3.38, 8.26], [-12.8, 2.03, 9.44], [-13.34, 4.89, 9.44], [-0.03, 3.22, 10.17], [-11.85, 0.36, 10.16], [-10.96, 4.43, 10.98], [-10.43, 1.57, 10.99], [-12.8, 0.23, 12.01], [-13.33, 3.1, 12.01], [0.0, 1.44, 12.82], [-11.88, 4.3, 12.82], [-10.96, 2.64, 13.64], [-10.43, 5.51, 13.64], [-12.8, 4.17, 14.67], [-13.33, 1.31, 14.67], [0.0, 5.38, 15.48], [-11.88, 2.51, 15.48], [-10.96, 0.85, 16.29], [-10.43, 3.71, 16.29], [-12.8, 2.38, 17.33], [-13.33, 5.25, 17.33], [0.0, 3.58, 18.14], [-11.88, 0.72, 18.14], [-10.96, 4.79, 18.95], [-10.43, 1.92, 18.95], [-12.8, 0.61, 19.98], [-13.33, 3.44, 19.97], [-0.02, 1.78, 20.82], [-11.91, 4.69, 20.76], [-10.9, 3.04, 21.54], [-10.4, 0.12, 21.58], [-12.87, 4.5, 22.54], [-13.36, 1.67, 22.67], [-0.04, 5.63, 23.53], [-11.84, 2.87, 23.3], [-11.08, 1.27, 24.13], [-10.81, 4.24, 24.32], [-11.65, 5.7, 44.31], [-6.64, 1.12, 44.45], [-9.06, 5.26, 44.24], [-10.42, 2.29, 43.67], [-7.54, 5.71, 43.45], [-13.63, 1.38, 43.23], [-11.78, 4.27, 42.19], [-10.66, 2.88, 42.02], [-7.89, 0.68, 41.84], [-9.16, 3.49, 41.27], [-11.29, 1.49, 41.09], [-13.65, 5.71, 40.84], [-9.44, 5.69, 39.58], [-11.78, 4.11, 39.39], [-6.72, 5.02, 39.13], [-7.9, 2.11, 38.65], [-12.39, 2.8, 38.34], [-11.2, 1.47, 38.09], [-9.47, 4.16, 37.32], [-8.29, 2.83, 37.07], [-12.77, 3.52, 36.76], [-6.82, 3.48, 36.28], [-8.89, 1.52, 36.02], [-11.23, 5.67, 35.82], [-7.07, 5.69, 34.59], [-9.41, 4.11, 34.39], [-11.48, 2.16, 34.13], [-12.66, 4.98, 33.66], [-10.02, 2.8, 33.35], [-8.83, 1.47, 33.09], [-7.1, 4.16, 32.32], [-13.04, 5.7, 32.07], [-10.4, 3.52, 31.76], [-11.58, 0.61, 31.28], [-6.52, 1.52, 31.02], [-8.86, 5.67, 30.82], [-11.89, 2.82, 29.37], [-7.28, 4.14, 29.23], [-9.34, 2.11, 29.17], [-11.29, 4.65, 27.27], [-7.82, 2.63, 28.39], [-14.06, 3.97, 28.36], [-11.7, 1.59, 26.87], [-11.35, 0.1, 25.97], [-8.06, 2.97, 26.68], [-9.42, 0.15, 25.55], [-13.08, 5.62, 25.26], [-0.1, 2.45, 26.26], [-4.52, 2.84, 44.31], [-13.77, 3.99, 44.45], [-1.94, 2.39, 44.24], [-3.29, 5.16, 43.67], [-0.41, 2.84, 43.45], [-6.5, 4.25, 43.23], [-4.65, 1.4, 42.19], [-3.53, 0.02, 42.02], [-0.76, 3.55, 41.84], [-2.03, 0.62, 41.27], [-4.16, 4.36, 41.09], [-6.52, 2.84, 40.84], [-2.32, 2.82, 39.58], [-4.65, 1.24, 39.39], [-13.85, 2.16, 39.13], [-0.78, 4.98, 38.65], [-5.26, 5.66, 38.34], [-4.08, 4.34, 38.09], [-2.35, 1.29, 37.32], [-1.16, 5.7, 37.07], [-5.65, 0.66, 36.76], [-13.95, 0.61, 36.28], [-1.76, 4.39, 36.02], [-4.1, 2.81, 35.82], [-14.2, 2.82, 34.59], [-2.28, 1.24, 34.39], [-4.35, 5.02, 34.13], [-5.53, 2.11, 33.66], [-2.89, 5.66, 33.35], [-1.71, 4.34, 33.09], [-14.23, 1.29, 32.32], [-5.92, 2.83, 32.07], [-3.28, 0.66, 31.76], [-4.45, 3.48, 31.28], [-13.65, 4.39, 31.02], [-1.73, 2.81, 30.82], [-4.76, 5.54, 29.56], [-14.01, 1.16, 29.16], [-2.12, 5.21, 29.64], [-2.62, 2.57, 28.2], [-0.71, 5.49, 28.57], [-6.79, 1.18, 28.47], [-5.17, 3.6, 27.48], [-3.88, 2.5, 26.95], [-1.32, 0.19, 27.0], [-3.19, 2.97, 25.35], [-4.5, 0.84, 26.95], [-6.98, 5.43, 26.32]], "largest_force_eV_per_A": 0.069}, "notes_on_the_results": {"warnings": ["In the slab of BaWO₄, the elements' potentials have shifted from the bulk's by amounts that differ by 0.36 eV, and their mean places its edges.", "The joined cell has rearranged, moving an atom of O in BaWO₄ by 2.3 Å, and another search could end elsewhere."]}, "run_times": ["structure search with the learned potential PET-MAD and D3 (222 atoms): 651 s on 16 vCPUs (Intel Xeon).", "r²SCAN+rVV10 potentials and edges of a bulk crystal in our DFT code, 2 runs (6 to 12 atoms): 6 s each on 16 vCPUs (AMD EPYC, Intel Xeon).", "HSE06 band edges of a bulk crystal in our DFT code, 2 runs (6 to 12 atoms): 5 to 25 s each on 16 vCPUs (AMD EPYC, Intel Xeon).", "r²SCAN+rVV10 relaxation of a slab in our DFT code, 3 runs (96 to 222 atoms): 113 to 973 s each on 16 vCPUs (AMD EPYC).", "r²SCAN+rVV10 single point of a slab in our DFT code, 3 runs (96 to 222 atoms): 81 to 287 s each on 16 vCPUs (AMD EPYC, Intel Xeon)."]}